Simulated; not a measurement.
{"formula": "Tl(SO4)(OH)", "space_group": "P1", "property": "band gap", "method": {"name": "HSE06, without phonons or spin–orbit coupling, but for the values that name the coupling", "program": "dft", "known_error": "In our tests on 150 semiconductors to which it gave 1 to 4 eV, HSE06 missed the measured gap by 0.3 eV on average, and was up to about 1 eV too narrow in ionic ones."}, "notes": ["The change that spin–orbit coupling makes to the gap is from HSE06 made self-consistent with it."], "values": {"band_gap_eV": 3.14, "gap_type": "direct", "valence_top_at": "Γ", "conduction_bottom_at": "Γ", "least_direct_gap_eV": 3.14, "band_gap_with_spin_orbit_eV": 3.14, "least_direct_gap_with_spin_orbit_eV": 3.14}, "structure": {"cell": {"a": 5.336, "b": 5.437, "c": 7.717, "alpha": 108.41, "beta": 108.57, "gamma": 93.86}, "sites": [["Tl", "1a", 0, 0, 0], ["Tl", "1a", 0.4997, 0.0046, 0.4967], ["H", "1a", 0.0451, 0.7123, 0.2217], ["H", "1a", 0.9601, 0.29, 0.778], ["S", "1a", 0.3487, 0.6033, 0.7474], ["S", "1a", 0.6556, 0.3979, 0.2453], ["O", "1a", 0.1202, 0.8981, 0.2558], ["O", "1a", 0.1607, 0.6308, 0.8571], ["O", "1a", 0.2933, 0.7744, 0.6294], ["O", "1a", 0.2867, 0.3232, 0.6219], ["O", "1a", 0.4305, 0.2151, 0.0728], ["O", "1a", 0.6314, 0.6732, 0.8834], ["O", "1a", 0.6163, 0.6735, 0.286], ["O", "1a", 0.6888, 0.3288, 0.4206], ["O", "1a", 0.8592, 0.117, 0.7524], ["O", "1a", 0.9049, 0.3822, 0.1959]], "relaxed_in": "r²SCAN", "starting_structure": "a guess, made by putting other elements into another crystal's structure, and relaxing or resizing it with learned potentials"}, "ground_state": {"method": "r²SCAN", "program": "dft", "energy_above_hull_meV_per_atom": 10, "band_gap_eV": 2.05, "band_gap_with_spin_orbit_eV": 2.06, "magnetic_order": "none"}, "run_times": {"this_property": ["HSE06 single point with band energies (16 atoms, 54 k-points, bands at 6 k-points): 45 s on 16 vCPUs (Intel Xeon).", "HSE06 single point (16 atoms, 3×3×3 k-mesh): 17 s on 16 vCPUs (Intel Xeon).", "HSE06+SOC single point (16 atoms, 3×3×3 k-mesh): 3.1 min on 16 vCPUs (Intel Xeon).", "Together these used 66 vCPU-minutes."]}}